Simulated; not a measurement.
{"series": "Reactions at a model of a silanol beside a methyl (a low-k SiOCH, as Si(OH)(CH3)(OSiH3)2), at its H–OSi(CH3)(OSiH3)2: addition", "what_changes": "the molecule", "about": "These values are gathered from the members' own records, and the series may have further members that aren't given here. A pair of members is compared in the methods that have both. The methods disagree on it if two put it in opposite orders, each by more than any stated margin, and it's otherwise too close to tell if one is within that margin. Signs are counted likewise. A percentage is null where the mean size is within the margin. Agreement between methods doesn't show that they're right.", "quantities": [{"quantity": "the reaction's enthalpy at 298 K, in kJ/mol", "methods_and_checks": ["Single points in def2-TZVPD in PySCF, on ωB97X-D3(BJ) structures (or in a few cases ωB97X-V's) that the learned potential OrbMol-v2 proposed, with harmonic thermal terms. Each is one reaction of free molecules in the gas, which was listed by rule, and the pair may react faster in another way. Against measurements on small molecules, ωB97M-V missed three of our five marks. Its reaction enthalpies are off by 7 kJ/mol on average (8%) in 27 cases with no transition metal, which passed, and by 20 (24%) in 14 with one, which missed. Its 16 rates of abstraction are off threefold on average, which passed. Its 12 other rates are off twentyfold, and their changes between like cases by 106%, which missed. The worst are its only two of transition metals: Ti(NMe2)4 with NH3 is ten million times too slow, for no known reason, and Fe(CO)4 with H2, which changes spin, 20,000 times too fast. Its 20 activation energies are off by 7 kJ/mol (42%), which missed. In that order CCSD(T), which lacks that Ti case, is off by 6%, 16%, elevenfold, eightfold and 21%. Four more cases have no calculated rate. Nearly all the rates are of silanes and germanes, and none is of Mo, W, Ru, Rh or Ir, nor of an exchange between centres, a silylation, an addition to an oxo or a transfer of O. The second reactant is a small molecule that stands for one site of a surface, and its other groups only cap the bonds that would go on into the solid. It's free in the gas, so it lacks the solid's stiffness, crowding and neighbouring sites, and a cap that bends round and binds can set a value or a trend. Each molecule is taken as a monomer, though some dimerise, as many of Al's do. No site's model was checked against a measurement on a surface. So a small difference between two sites may be chance."], "members": [{"member": "MoO2Br2 + Si(OH)(CH3)(OSiH3)2 → MoO(OSi(CH3)(OSiH3)2)(OH)Br2", "note": "In the product the new group has bent back and binds the metal again (Mo–O 2.71 Å, order 0.13), which lowers its enthalpy and entropy. A surface may not allow that, unless it's by a neighbouring group of the site itself.", "ωB97M-V": -30.0, "PW6B95-D3(BJ)": -37.8, "PBE0-D3(BJ)": -30.5, "r²SCAN-D4": -30.9}, {"member": "MoOCl4 + Si(OH)(CH3)(OSiH3)2 → Mo(OSi(CH3)(OSiH3)2)(OH)Cl4", "ωB97M-V": 21.0, "PW6B95-D3(BJ)": 1.6, "PBE0-D3(BJ)": 7.0, "r²SCAN-D4": -3.3}, {"member": "MoOF4 + Si(OH)(CH3)(OSiH3)2 → Mo(OSi(CH3)(OSiH3)2)(OH)F4", "ωB97M-V": 8.7, "PW6B95-D3(BJ)": -5.1, "PBE0-D3(BJ)": 2.0, "r²SCAN-D4": -14.5}, {"member": "RuO4 + Si(OH)(CH3)(OSiH3)2 → RuO3(OSi(CH3)(OSiH3)2)(OH)", "note": "Its own record has doubts.", "ωB97M-V": 96.4, "PW6B95-D3(BJ)": 87.2, "PBE0-D3(BJ)": 92.8, "r²SCAN-D4": 79.7}], "agreement": {"margin": 4.0, "all methods": {"on_each_member's_sign": {"agree": 2, "disagree": 1, "too_close_to_tell": 1}, "on_each_pair's_order": {"agree": 6, "disagree": 0}}, "PW6B95-D3(BJ) against ωB97M-V": {"on_each_member's_sign": {"agree": 2, "disagree": 1, "too_close_to_tell": 1}, "on_each_pair's_order": {"agree": 6, "disagree": 0}, "mean_difference": -12.5, "mean_absolute_difference_as_percent_of_the_mean_size": 32.2, "mean_absolute_difference_in_changes_between_members_as_percent_of_their_mean_size": 10.1}, "PBE0-D3(BJ) against ωB97M-V": {"on_each_member's_sign": {"agree": 3, "disagree": 0, "too_close_to_tell": 1}, "on_each_pair's_order": {"agree": 6, "disagree": 0}, "mean_difference": -6.2, "mean_absolute_difference_as_percent_of_the_mean_size": 15.9, "mean_absolute_difference_in_changes_between_members_as_percent_of_their_mean_size": 11.1}, "r²SCAN-D4 against ωB97M-V": {"on_each_member's_sign": {"agree": 2, "disagree": 1, "too_close_to_tell": 1}, "on_each_pair's_order": {"agree": 6, "disagree": 0}, "mean_difference": -16.3, "mean_absolute_difference_as_percent_of_the_mean_size": 41.7, "mean_absolute_difference_in_changes_between_members_as_percent_of_their_mean_size": 19.6}}}, {"quantity": "the enthalpy of the fastest path's highest saddle over the free reactants at 298 K, in kJ/mol", "methods_and_checks": ["Single points in def2-TZVPD in PySCF, on ωB97X-D3(BJ) structures (or in a few cases ωB97X-V's) that the learned potential OrbMol-v2 proposed, with harmonic thermal terms. Each is one reaction of free molecules in the gas, which was listed by rule, and the pair may react faster in another way. Against measurements on small molecules, ωB97M-V missed three of our five marks. Its reaction enthalpies are off by 7 kJ/mol on average (8%) in 27 cases with no transition metal, which passed, and by 20 (24%) in 14 with one, which missed. Its 16 rates of abstraction are off threefold on average, which passed. Its 12 other rates are off twentyfold, and their changes between like cases by 106%, which missed. The worst are its only two of transition metals: Ti(NMe2)4 with NH3 is ten million times too slow, for no known reason, and Fe(CO)4 with H2, which changes spin, 20,000 times too fast. Its 20 activation energies are off by 7 kJ/mol (42%), which missed. In that order CCSD(T), which lacks that Ti case, is off by 6%, 16%, elevenfold, eightfold and 21%. Four more cases have no calculated rate. Nearly all the rates are of silanes and germanes, and none is of Mo, W, Ru, Rh or Ir, nor of an exchange between centres, a silylation, an addition to an oxo or a transfer of O. The second reactant is a small molecule that stands for one site of a surface, and its other groups only cap the bonds that would go on into the solid. It's free in the gas, so it lacks the solid's stiffness, crowding and neighbouring sites, and a cap that bends round and binds can set a value or a trend. Each molecule is taken as a monomer, though some dimerise, as many of Al's do. No site's model was checked against a measurement on a surface. So a small difference between two sites may be chance."], "members": [{"member": "MoO2Br2 + Si(OH)(CH3)(OSiH3)2 → MoO(OSi(CH3)(OSiH3)2)(OH)Br2", "ωB97M-V": 61.5, "PW6B95-D3(BJ)": 49.7, "PBE0-D3(BJ)": 49.9, "r²SCAN-D4": 45.9}, {"member": "MoOCl4 + Si(OH)(CH3)(OSiH3)2 → Mo(OSi(CH3)(OSiH3)2)(OH)Cl4", "ωB97M-V": 94.5, "PW6B95-D3(BJ)": 76.8, "PBE0-D3(BJ)": 77.6, "r²SCAN-D4": 64.0}, {"member": "MoOF4 + Si(OH)(CH3)(OSiH3)2 → Mo(OSi(CH3)(OSiH3)2)(OH)F4", "ωB97M-V": 82.5, "PW6B95-D3(BJ)": 73.7, "PBE0-D3(BJ)": 74.9, "r²SCAN-D4": 55.2}, {"member": "RuO4 + Si(OH)(CH3)(OSiH3)2 → RuO3(OSi(CH3)(OSiH3)2)(OH)", "note": "Its own record has doubts.", "ωB97M-V": 117.1, "PW6B95-D3(BJ)": 114.1, "PBE0-D3(BJ)": 108.9, "r²SCAN-D4": 95.6}], "agreement": {"margin": 4.0, "all methods": {"on_each_member's_sign": {"agree": 4, "disagree": 0}, "on_each_pair's_order": {"agree": 5, "disagree": 0, "too_close_to_tell": 1}}, "PW6B95-D3(BJ) against ωB97M-V": {"on_each_member's_sign": {"agree": 4, "disagree": 0}, "on_each_pair's_order": {"agree": 5, "disagree": 0, "too_close_to_tell": 1}, "mean_difference": -10.3, "mean_absolute_difference_as_percent_of_the_mean_size": 11.6, "mean_absolute_difference_in_changes_between_members_as_percent_of_their_mean_size": 26.3}, "PBE0-D3(BJ) against ωB97M-V": {"on_each_member's_sign": {"agree": 4, "disagree": 0}, "on_each_pair's_order": {"agree": 5, "disagree": 0, "too_close_to_tell": 1}, "mean_difference": -11.1, "mean_absolute_difference_as_percent_of_the_mean_size": 12.5, "mean_absolute_difference_in_changes_between_members_as_percent_of_their_mean_size": 17.5}, "r²SCAN-D4 against ωB97M-V": {"on_each_member's_sign": {"agree": 4, "disagree": 0}, "on_each_pair's_order": {"agree": 6, "disagree": 0}, "mean_difference": -23.7, "mean_absolute_difference_as_percent_of_the_mean_size": 26.7, "mean_absolute_difference_in_changes_between_members_as_percent_of_their_mean_size": 28.2}}}]}